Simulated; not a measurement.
{"title": "Electromigration barriers: the Si interstitial in ZrSi", "crystal": {"formula": "ZrSi", "structure": "CrB type", "space group": "Cmcm (63)", "r²SCAN conventional cell's edges in Å, and its angles": [3.769, 9.945, 3.76, 90.0, 90.0, 90.0]}, "method": "Plane-wave PAW DFT in our DFT code, in a periodic cell of 96 sites, at the perfect crystal's lattice at 0 K, with no spin–orbit coupling or zero-point energy. The learned potential PET-MAD proposed the starting structures, and gives none of the values. Structures and vibrations are r²SCAN's, without spin, with 0.25 eV of Gaussian smearing and k-points about 0.25 Å⁻¹ apart. Energies are single points on an interpolated mesh that is three times as fine, extrapolated from 0.15 eV of smearing to none, each with a search for lower electronic and magnetic states at 0.42 Å⁻¹. PBEsol and RPBE take those structures, scaled to their own volumes of the crystal. The smooth cutoff's middle is 360 eV in r²SCAN and 360 eV in the others. Each energy is corrected to zero pressure, by r²SCAN's stress and bulk modulus.", "lab_check": "This method missed its lab check. The main method differed from the measured values of 12 energies of vacancies' formation and migration by 12% on average; 5 elements' activation energies of self-diffusion by 3% on average; 5 elements' diffusion coefficients at high temperatures by a factor of 6.9 on average (all too low); 7 tracers' activation energies in compounds by 27% on average (5 too high); and 4 tracers' diffusion coefficients in compounds by a factor of 110 on average (all too low). Those are in Al, Co, Cu, Mo, MoSi2, Ni2Si, Ni3Al, NiAl, TiAl and W, and we found no firm value for Ru, Rh or Ir. Only the compounds' tracers were outside our limits. Compounds were taken as exactly stoichiometric, though a slight excess of one element can move their energies by more than these misses.", "our_tests": "In r²SCAN, in five or six crystals of high symmetry, cells of over twice the size moved 24 single defects' formation energies by 2% on average (0.13 eV at most), and 10 vacancies' barriers by 2% (0.08 eV). One of those cells' 9 searches for an interstitial missed its lowest form, by 0.2 eV. Denser k-points moved such energies by under 1% on average, and prefactors by up to threefold. A second search, on another potential, repeated 20 of 20 defects' barriers, and VASP's single points differed on 13 by under 1% on average (0.04 eV at most). A search can still miss a lower form or route. ", "about": "As this defect travels it carries 1 Si atom with it. A migration barrier is the highest saddle of the lowest route found on which the defect advances without end, over the lowest form that has the same atoms, which needn't lie on that route. How much it carries depends on its number too, so the activation energy adds its formation energy, with atoms taken from or given to the bulk. That is an effective energy at 300 °C, with the chemical potentials that the bulk's single defects set at the exact composition. Rates are from classical harmonic transition-state theory, with the forms in equilibrium with each other, and are poor for barriers under about 0.15 eV. All methods use r²SCAN's vibrations of all the free atoms, in which any mode under 1.0 THz counts as that, but for a saddle's unstable one. Diffusion is that of a walk on the listed hops. A hop with no prefactor of its own takes that of r²SCAN's limiting one, and a form with no vibrations of its own takes the entropy of r²SCAN's lowest. The walk's count of parallel paths can be threefold off. The temperatures stand for a working chip, an accelerated test and the hottest step in making its wiring, at zero pressure. The current's force isn't calculated here. Lengths are in Å, volumes in Å³, charges in e and moments in μB. Bader charges are rough, and are left out where the program found their basins unstable.", "search": {"about": "The potential tried the extra atom's hops, alone and in exchange with a neighbour. The defect could have at most two further misplaced atoms or empty sites, within about 5 Å. It sought no saddle over 7 eV. r²SCAN screened the likely hops by single points, and refined the lowest routes by climbing-image elastic bands.", "on the potential": {"forms": 3, "elastic bands": 193}, "in r²SCAN": {"single points": 18, "relaxations": 4, "elastic bands": 6}}, "effective formation energy of its lowest form, eV": {"r²SCAN": 4.68, "PBEsol": 4.43, "RPBE": 4.35, "spread": "0.33 eV, or 7% of their mean size"}, "supercell": [[-7.5379, 9.9448, 0.0], [7.5379, 9.9448, 0.0], [7.5379, 0.0, -11.2805]], "perfect crystal, in r²SCAN": {"Si": {"mean Bader charge": -1.33, "mean Bader volume": 20.18}, "Zr": {"mean Bader charge": 1.33, "mean Bader volume": 15.1}}, "forms, with energies over each method's lowest": [{"form": 1, "energy, eV": {"r²SCAN": 0.0, "PBEsol": 0.0, "RPBE": 0.0}, "in r²SCAN": {"parts": [{"part": "Si interstitial", "neighbours": {"Si": "2 at 2.41, 2 at 2.62", "Zr": "2 at 2.42, 2 at 2.46"}, "Bader charge": -0.95, "Bader volume": 15.6}], "structure": {"elements, in order": "Si49Zr48", "positions": [[-1.8814, 10.7104, -2.8132], [-1.8854, 9.1646, -0.9341], [5.6541, 10.7236, -10.3405], [5.6525, 9.1646, -8.4663], [7.5379, 15.7118, -10.3404], [7.5379, 14.1571, -8.4497], [7.5379, 5.7583, -10.3404], [7.5379, 4.1782, -8.4824], [1.9657, 10.6971, -6.5134], [1.8906, 9.1529, -4.6797], [1.8814, 10.7104, -2.8132], [1.8853, 9.1646, -0.9341], [9.4217, 10.7236, -10.3405], [9.4232, 9.1646, -8.4663], [3.7833, 15.6906, -6.5699], [3.7689, 14.1352, -4.7002], [3.7545, 15.6905, -2.8304], [3.6971, 14.1579, -0.9786], [3.7107, 5.781, -10.3404], [3.6971, 4.2131, -8.4218], [1.8622, 10.7386, -10.3405], [1.8875, 9.1926, -8.4383], [3.7546, 5.7458, -6.5699], [3.7689, 4.1904, -4.7002], [3.7833, 5.7457, -2.8305], [3.8407, 4.2131, -0.9786], [3.8271, 15.7258, -10.3403], [3.8407, 14.1579, -8.4217], [5.6565, 10.7104, -6.5872], [5.6473, 9.1528, -4.7208], [5.5722, 10.697, -2.8871], [5.6504, 9.1927, -0.9622], [13.2136, 10.7386, -10.3404], [5.6503, 19.1374, -8.4383], [7.5379, 15.6826, -6.5624], [0.0, 4.1938, -4.6803], [-0.0001, 5.7426, -2.8097], [0.0, 4.1782, -0.9179], [7.5379, 5.7426, -6.5906], [0.0, 14.1387, -4.7201], [0.0, 15.6827, -2.8379], [0.0, 14.1571, -0.9506], [9.4192, 10.7103, -6.5872], [9.4285, 9.1528, -4.7208], [1.9656, 0.7522, -2.8871], [-5.6504, 9.1927, -0.9622], [-1.9658, 10.697, -6.5134], [-1.8907, 9.1529, -4.6797], [0.0, 2.3293, 0.94], [-1.8661, 13.4622, -2.8419], [-1.8949, 6.3985, -0.9324], [5.6829, 13.4812, -10.3404], [5.643, 6.3985, -8.4679], [7.5379, 18.492, -10.3405], [7.5379, 11.3924, -8.4604], [7.5379, 8.4978, -10.3405], [0.0, 11.3379, -8.1073], [1.9015, 13.4721, -6.5753], [1.8828, 6.4081, -4.6881], [1.8661, 13.4622, -2.8419], [1.8948, 6.3985, -0.9325], [9.3929, 13.4812, -10.3404], [9.4327, 6.3986, -8.4679], [3.7646, 18.4329, -6.5781], [3.769, 11.3951, -4.7002], [-3.7647, 8.4881, -2.8223], [3.7527, 11.3916, -0.9476], [3.7549, 8.5115, -10.3405], [11.2906, 11.3916, -8.4529], [9.6539, 3.5931, -10.3404], [1.8641, 6.4396, -8.4454], [3.7732, 8.4881, -6.5781], [3.7689, 1.4503, -4.7002], [3.7646, 8.4881, -2.8224], [-3.7528, 11.3916, -0.9477], [11.3209, 8.5115, -10.3405], [3.7852, 11.3916, -8.4528], [5.6718, 13.4622, -6.5584], [5.655, 6.4081, -4.7122], [5.6363, 13.4721, -2.825], [-1.8642, 16.3844, -0.9549], [5.422, 3.5932, -10.3404], [5.6737, 16.3844, -8.4454], [0.0, 8.4934, -6.5567], [7.5379, 11.3764, -4.7153], [0.0, 8.4905, -2.8094], [0.0, 1.3931, -1.2932], [7.5379, 8.4905, -6.5911], [0.0, 11.3765, -4.6852], [7.5379, 8.4933, -2.8438], [0.0, 11.3924, -0.9402], [1.8661, 3.5174, -6.5584], [1.8829, 16.3529, -4.7122], [1.9016, 3.5273, -2.8251], [1.8641, 16.3845, -0.9549], [5.6363, 3.5273, -6.5753], [5.655, 16.3529, -4.6881]]}}}, {"form": 2, "energy, eV": {"r²SCAN": 1.86, "PBEsol": 2.04, "RPBE": 1.79}, "in r²SCAN": {"parts": [{"part": "Si interstitial", "neighbours": {"Si": "1 at 2.04", "Zr": "1 at 2.22, 4 at 2.66"}}], "dumbbell": "Si and Si share Si's site, 2.04 Å apart along about ⟨010⟩.", "other atoms far off any site, with that distance": [["Si", 0.83], ["Zr", 0.68]]}}], "hops, with energies likewise": [{"hop": 1, "from form": 1, "to form": 1, "moves": ["Si goes 2.45 Å, from Si's site to off the sites", "Si goes 2.45 Å, from off the sites to Si's site"], "saddle, eV": {"r²SCAN": 1.54, "PBEsol": 1.48, "RPBE": 1.37}, "r²SCAN Vineyard prefactor from form 1, THz": 5.2}, {"hop": 2, "from form": 2, "to form": 1, "moves": ["Si goes 2.0 Å"], "saddle, eV": {"r²SCAN": 1.91, "PBEsol": 2.04, "RPBE": 1.82}, "r²SCAN Vineyard prefactor from form 1, THz": 5.5}, {"hop": 3, "from form": 1, "to form": 1, "moves": ["Si goes 2.68 Å"], "saddle, eV": {"r²SCAN": 1.95, "PBEsol": 2.0, "RPBE": 1.84}, "r²SCAN Vineyard prefactor from form 1, THz": 29.0}, {"hop": 4, "from form": 1, "to form": 1, "moves": ["Si goes 5.02 Å along about ⟨011⟩"], "saddle, eV": {"r²SCAN": 2.68, "PBEsol": 2.66, "RPBE": 2.49}, "r²SCAN Vineyard prefactor from form 1, THz": 64.0}, {"hop": 5, "from form": 2, "to form": 1, "moves": ["Si goes 2.59 Å along about ⟨010⟩, from Si's site to off the sites", "Si goes 1.2 Å along about ⟨010⟩, from off the sites to Si's site"], "saddle, eV": {"r²SCAN": 2.68, "PBEsol": 2.84, "RPBE": 2.52}, "r²SCAN Vineyard prefactor from form 1, THz": 29.0}], "directions": {"along a": {"the hops in one period of r²SCAN's route, each in some orientation and sense": [1], "limiting hop": {"r²SCAN": 1, "PBEsol": 1, "RPBE": 1}, "migration barrier, eV": {"r²SCAN": 1.54, "PBEsol": 1.48, "RPBE": 1.37, "spread": "0.16 eV, or 11% of their mean size"}, "activation energy, with its formation, eV": {"r²SCAN": 6.21, "PBEsol": 5.91, "RPBE": 5.72, "spread": "0.49 eV, or 8% of their mean size"}, "r²SCAN migration volume": 4.4, "rates": {"r²SCAN unstable mode, i THz": 2.9, "r²SCAN Vineyard prefactor from form 1, in the fixed cell, THz": 5.2, "prefactor with thermal expansion, as used, THz": 17.0, "log10 of the passages over one such saddle each way, per second, over the number of defects in the lowest form": {"100 °C": {"r²SCAN": -7.5, "PBEsol": -6.8, "RPBE": -5.3, "spread": 2.2}, "300 °C": {"r²SCAN": -0.3, "PBEsol": 0.2, "RPBE": 1.2, "spread": 1.5}, "400 °C": {"r²SCAN": 1.7, "PBEsol": 2.1, "RPBE": 2.9, "spread": 1.2}}}, "log10 of the defect's own diffusion coefficient at 300 °C, in cm²/s": {"r²SCAN": -15.1, "PBEsol": -14.6, "RPBE": -13.7}, "limiting saddle, in r²SCAN": {"moving atoms": [{"element": "Si", "off the straight line": 0.5, "neighbours": {"Si": "1 at 2.36, 1 at 2.51, 2 at 2.82", "Zr": "2 at 2.43, 2 at 2.65"}, "Bader charge": -0.84, "Bader volume": 16.9}, {"element": "Si", "off the straight line": 0.5, "neighbours": {"Si": "1 at 2.36, 1 at 2.51, 2 at 2.82", "Zr": "2 at 2.43, 2 at 2.65"}, "Bader charge": -0.84, "Bader volume": 16.9}], "structure": {"elements, in order": "Si49Zr48", "positions": [[-1.785, 10.6829, -2.9024], [-1.8831, 9.1942, -0.9729], [5.5574, 10.7532, -10.3404], [5.6548, 9.1943, -8.4276], [7.5437, 15.7019, -10.3405], [7.5313, 14.1533, -8.4692], [7.5364, 5.751, -10.3405], [7.5454, 4.2141, -8.4364], [1.8845, 10.6829, -6.4943], [1.8844, 9.1624, -4.662], [1.8844, 10.7203, -2.7964], [1.8845, 9.1807, -0.9254], [9.4222, 10.7354, -10.3404], [9.4223, 9.1807, -8.475], [3.7698, 15.7005, -6.5722], [3.7637, 14.1535, -4.6921], [3.7629, 15.6984, -2.8152], [3.7756, 14.1533, -0.9311], [3.7631, 5.757, -10.3405], [3.7756, 4.2085, -8.4692], [3.0629, 11.0614, -10.3401], [1.8846, 9.3011, -8.4728], [3.7628, 5.7537, -6.5852], [3.7637, 4.2087, -4.7083], [3.7698, 5.7557, -2.8282], [3.7615, 4.2142, -0.9639], [3.7704, 15.6959, -10.3405], [3.7615, 14.1589, -8.4364], [5.753, 10.6829, -6.4979], [5.6534, 9.1237, -4.7002], [5.5538, 10.6829, -2.9024], [5.652, 9.1943, -0.9729], [13.2871, 10.7533, -10.3404], [5.652, 19.1391, -8.4275], [7.5441, 15.6986, -6.5853], [0.0053, 4.2087, -4.7083], [-0.0009, 5.7557, -2.8282], [0.0075, 4.214, -0.964], [7.537, 5.7557, -6.5722], [0.0053, 14.1535, -4.6921], [0.0061, 15.6985, -2.8152], [-0.0067, 14.1533, -0.9311], [9.4223, 10.7203, -6.6039], [9.4223, 9.1624, -4.7384], [1.8845, 0.738, -2.9061], [-5.6535, 9.301, -0.9278], [-1.9841, 10.683, -6.498], [-1.8845, 9.1237, -4.7003], [0.7059, 1.1161, 0.94], [-1.8634, 13.4856, -2.8456], [-1.882, 6.4272, -0.9441], [5.6158, 13.4733, -10.3403], [5.656, 6.4271, -8.4564], [7.5236, 18.4543, -10.3406], [7.521, 11.3941, -8.4695], [7.5134, 8.5204, -10.3405], [-0.0914, 11.4428, -8.0738], [1.8845, 13.4858, -6.5396], [1.8845, 6.4228, -4.7057], [1.8845, 13.4756, -2.806], [1.8845, 6.4242, -0.941], [9.4224, 13.4793, -10.3404], [9.4224, 6.4242, -8.4594], [3.7566, 18.4346, -6.5851], [3.7521, 11.3983, -4.6889], [-3.7749, 8.4975, -2.8397], [3.7857, 11.394, -0.9309], [3.7831, 8.5094, -10.3407], [11.3236, 11.394, -8.4695], [9.4222, 3.4883, -10.3404], [1.8845, 6.4652, -8.4588], [3.763, 8.4976, -6.5609], [3.7522, 1.4535, -4.7114], [3.7566, 8.4898, -2.8154], [-3.6776, 11.4425, -1.3264], [11.3313, 8.5204, -10.3404], [3.8604, 11.4427, -8.0735], [5.6745, 13.4856, -6.5546], [5.6534, 6.4096, -4.7002], [5.6323, 13.4855, -2.8456], [-1.887, 16.372, -0.944], [5.6912, 3.5286, -10.3404], [5.6509, 16.372, -8.4565], [0.0059, 8.4976, -6.5608], [7.5547, 11.3983, -4.7113], [0.0123, 8.4898, -2.8154], [-0.0914, 1.498, -1.3266], [7.5502, 8.4898, -6.5852], [0.0167, 11.3983, -4.689], [7.5438, 8.4975, -2.8397], [-0.017, 11.394, -0.9308], [1.8845, 3.5308, -6.5943], [1.8845, 16.3676, -4.6948], [1.8845, 3.541, -2.8607], [1.8845, 16.41, -0.9419], [5.6323, 3.5408, -6.5547], [5.6535, 16.3544, -4.7003]]}}}, "along b": {"the hops in one period of r²SCAN's route, each in some orientation and sense": [5, 3, 2], "limiting hop": {"r²SCAN": 5, "PBEsol": 4, "RPBE": 4}, "migration barrier, eV": {"r²SCAN": 2.68, "PBEsol": 2.66, "RPBE": 2.49, "spread": "0.18 eV, or 7% of their mean size"}, "activation energy, with its formation, eV": {"r²SCAN": 7.35, "PBEsol": 7.08, "RPBE": 6.84, "spread": "0.51 eV, or 7% of their mean size"}, "r²SCAN migration volume": 10.9, "rates": {"r²SCAN unstable mode, i THz": 3.1, "r²SCAN Vineyard prefactor from form 1, in the fixed cell, THz": 29.0, "modes too soft to be harmonic, which count as 1.0 THz, with a slightly unstable one negative": [0.9], "prefactor with thermal expansion, as used, THz": 590.0, "prefactor in a method with another limiting hop or lowest form, from r²SCAN's vibrations of those, with thermal expansion, as used, THz": {"PBEsol": 310.0, "RPBE": 310.0}, "log10 of the passages over one such saddle each way, per second, over the number of defects in the lowest form": {"100 °C": {"r²SCAN": -21.4, "PBEsol": -21.4, "RPBE": -19.2, "spread": 2.2}, "300 °C": {"r²SCAN": -8.8, "PBEsol": -8.9, "RPBE": -7.4, "spread": 1.5}, "400 °C": {"r²SCAN": -5.3, "PBEsol": -5.4, "RPBE": -4.2, "spread": 1.2}}}, "log10 of the defect's own diffusion coefficient at 300 °C, in cm²/s": {"r²SCAN": -23.2, "PBEsol": -23.4, "RPBE": -21.7}, "limiting saddle, in r²SCAN": {"moving atoms": [{"element": "Si", "off the straight line": 0.64, "neighbours": {"Si": "1 at 2.10, 1 at 2.17, 1 at 2.51", "Zr": "2 at 2.47"}}, {"element": "Si", "off the straight line": 0.3, "neighbours": {"Si": "1 at 2.17, 1 at 2.59", "Zr": "1 at 2.43, 2 at 2.57, 2 at 2.76"}}], "structure": {"elements, in order": "Si49Zr48", "positions": [[-1.8843, 9.2532, -0.9505], [5.6533, 10.7363, -10.289], [5.6533, 9.1859, -8.4488], [7.5386, 15.7112, -10.3207], [7.5422, 14.1497, -8.4461], [7.5224, 5.7541, -10.3297], [7.5261, 4.2025, -8.4479], [1.875, 10.7058, -6.5698], [1.8971, 9.1589, -4.6932], [1.8864, 10.704, -2.7958], [1.9556, 9.2066, -0.8703], [9.4383, 10.7417, -10.3164], [9.3353, 9.2, -8.5083], [3.7542, 15.6723, -6.5749], [3.754, 14.1291, -4.6936], [3.7645, 15.6447, -2.8102], [3.7717, 14.1474, -0.9234], [3.7843, 5.7542, -10.3296], [3.7807, 4.2026, -8.4479], [1.8684, 10.7412, -10.3163], [1.9707, 9.1997, -8.5076], [3.7726, 5.7445, -6.5637], [3.7628, 4.1719, -4.6846], [3.734, 5.7989, -2.8076], [3.7531, 4.2342, -0.9136], [3.7683, 15.7111, -10.3206], [3.7645, 14.1494, -8.4461], [5.6533, 10.7267, -6.5608], [5.6534, 9.1876, -4.6871], [5.6535, 10.731, -2.8137], [5.6536, 9.1894, -0.9269], [13.1914, 10.7247, -10.3493], [5.6533, 19.1285, -8.482], [7.5525, 15.6726, -6.5748], [0.0149, 4.1842, -4.6937], [0.0045, 5.6992, -2.8101], [-0.0027, 4.2023, -0.9233], [7.5341, 5.7444, -6.5637], [0.0062, 14.1168, -4.6846], [0.0351, 15.7436, -2.8077], [0.0159, 14.179, -0.9137], [9.4316, 10.7058, -6.5702], [9.4097, 9.1589, -4.6937], [1.8827, 0.7593, -2.7961], [-5.7237, 9.2063, -0.8711], [-1.8842, 10.8496, -6.7231], [-1.8871, 8.9306, -5.5109], [-1.8816, 9.3567, -3.4571], [-1.8854, 11.3132, -2.5201], [-1.8845, 13.7232, -2.794], [-1.8845, 6.4132, -0.9307], [5.6534, 13.4933, -10.3181], [5.6534, 6.4262, -8.4477], [7.5312, 18.454, -10.3174], [7.5371, 11.408, -8.4373], [7.5103, 8.5187, -10.36], [0.0234, 11.3944, -8.4791], [1.877, 13.4613, -6.5758], [1.8879, 6.4003, -4.6986], [1.884, 13.4675, -2.7987], [1.8842, 6.4333, -0.9066], [9.4319, 13.4916, -10.3183], [9.3944, 6.4194, -8.4658], [3.563, 18.3752, -6.7416], [3.7537, 11.3934, -4.6885], [-4.008, 8.371, -2.6748], [3.7757, 11.4068, -0.9309], [3.7964, 8.5188, -10.3599], [11.2834, 11.3945, -8.4793], [9.4129, 3.5464, -10.3183], [1.912, 6.4196, -8.4655], [3.7881, 8.509, -6.5758], [3.8784, 1.3078, -4.6363], [3.7863, 8.5242, -2.8056], [-3.8324, 11.428, -0.8447], [11.3138, 8.5092, -10.3173], [3.7695, 11.4078, -8.4371], [5.6534, 13.4741, -6.5676], [5.6534, 6.4356, -4.6862], [5.6534, 13.4706, -2.8139], [-1.8845, 16.395, -0.9236], [5.6534, 3.5302, -10.3338], [5.6534, 16.3606, -8.4541], [0.204, 8.4311, -6.7401], [7.5532, 11.3934, -4.6886], [0.2415, 8.3695, -2.673], [-0.0065, 1.4617, -0.9309], [7.5185, 8.5091, -6.576], [-0.1093, 11.2529, -4.6358], [7.5209, 8.5242, -2.8058], [0.0629, 11.4279, -0.8451], [1.8919, 3.5166, -6.5759], [1.8809, 16.3452, -4.6987], [1.885, 3.5225, -2.7987], [1.8851, 16.3784, -0.9069], [5.6534, 3.5508, -6.5614], [5.6535, 16.3246, -4.685]]}}}, "along c": {"the hops in one period of r²SCAN's route, each in some orientation and sense": [2, 2], "limiting hop": {"r²SCAN": 2, "PBEsol": 3, "RPBE": 2}, "migration barrier, eV": {"r²SCAN": 1.91, "PBEsol": 2.0, "RPBE": 1.82, "spread": "0.19 eV, or 10% of their mean size"}, "activation energy, with its formation, eV": {"r²SCAN": 6.58, "PBEsol": 6.43, "RPBE": 6.16, "spread": "0.42 eV, or 7% of their mean size"}, "r²SCAN migration volume": 8.5, "rates": {"r²SCAN unstable mode, i THz": 1.6, "r²SCAN Vineyard prefactor from form 1, in the fixed cell, THz": 5.5, "prefactor with thermal expansion, as used, THz": 57.0, "prefactor in a method with another limiting hop or lowest form, from r²SCAN's vibrations of those, with thermal expansion, as used, THz": {"PBEsol": 160.0}, "log10 of the passages over one such saddle each way, per second, over the number of defects in the lowest form": {"100 °C": {"r²SCAN": -12.0, "PBEsol": -12.9, "RPBE": -10.8, "spread": 2.1}, "300 °C": {"r²SCAN": -3.0, "PBEsol": -3.4, "RPBE": -2.2, "spread": 1.2}, "400 °C": {"r²SCAN": -0.5, "PBEsol": -0.8, "RPBE": 0.2, "spread": 1.0}}}, "log10 of the defect's own diffusion coefficient at 300 °C, in cm²/s": {"r²SCAN": -17.8, "PBEsol": -18.5, "RPBE": -16.9}, "limiting saddle, in r²SCAN": {"moving atoms": [{"element": "Si", "off the straight line": 0.04, "neighbours": {"Si": "1 at 2.08", "Zr": "1 at 2.24, 2 at 2.55"}, "Bader charge": -0.49, "Bader volume": 16.9}], "structure": {"elements, in order": "Si49Zr48", "positions": [[-1.8845, 9.0012, -0.8193], [5.6534, 10.7259, -10.3662], [5.6534, 9.1803, -8.4698], [7.5613, 15.7274, -10.3106], [7.5458, 14.1372, -8.4551], [7.524, 5.7252, -10.3115], [7.517, 4.1883, -8.4339], [1.9068, 10.7101, -6.6124], [1.8908, 9.1653, -4.727], [1.8736, 10.72, -2.8367], [1.8619, 9.1935, -0.9459], [9.3773, 10.7349, -10.3716], [9.4083, 9.1825, -8.4804], [3.7684, 15.6633, -6.596], [3.7598, 14.1105, -4.7079], [3.7749, 15.6194, -2.8189], [3.7666, 14.1237, -0.9245], [3.7828, 5.7252, -10.3115], [3.7899, 4.1883, -8.4339], [1.9295, 10.7349, -10.3716], [1.8985, 9.1825, -8.4804], [3.7709, 5.7492, -6.5635], [3.7534, 4.2586, -4.6609], [3.6363, 5.9031, -2.8072], [3.6905, 4.2535, -0.8654], [3.7457, 15.7274, -10.3106], [3.7611, 14.1372, -8.4551], [5.6534, 10.7158, -6.5887], [5.6535, 9.2022, -4.7019], [5.6534, 10.7421, -2.8218], [5.6534, 9.2221, -0.9445], [13.1913, 10.7292, -10.3476], [5.6534, 19.1026, -8.4849], [7.5385, 15.6633, -6.596], [0.0091, 4.1657, -4.7078], [-0.0059, 5.6746, -2.8189], [0.0023, 4.1789, -0.9245], [7.536, 5.7492, -6.5636], [0.0156, 14.2034, -4.6609], [0.1327, 15.8479, -2.8072], [0.0785, 14.1983, -0.8654], [9.4, 10.7101, -6.6124], [9.416, 9.1653, -4.727], [1.8953, 0.7752, -2.8367], [-5.6309, 9.1934, -0.9459], [-1.8845, 10.682, -6.622], [-1.8845, 8.9663, -4.8376], [-1.8845, 10.0095, -2.8211], [-1.8846, 12.0417, -3.2499], [-1.8844, 14.176, -2.5679], [-1.8845, 6.334, -0.9297], [5.6534, 13.5055, -10.3314], [5.6534, 6.4163, -8.4393], [7.5534, 18.4729, -10.3456], [7.5218, 11.3937, -8.4856], [7.5474, 8.4817, -10.3207], [0.0098, 11.3818, -8.4682], [1.8694, 13.4605, -6.5768], [1.852, 6.418, -4.7297], [1.8811, 13.4902, -2.8071], [1.8287, 6.4403, -0.9], [9.4363, 13.4752, -10.3121], [9.4055, 6.4157, -8.448], [3.7348, 18.408, -6.632], [3.764, 11.3877, -4.7125], [-3.8339, 8.3655, -2.8368], [3.7517, 11.3996, -0.9418], [3.7594, 8.4817, -10.3207], [11.2971, 11.3818, -8.4682], [9.4085, 3.5304, -10.3121], [1.9014, 6.4157, -8.4479], [3.7781, 8.504, -6.5917], [3.7382, 1.3636, -4.7598], [3.7589, 8.5727, -2.8186], [-3.6575, 11.3996, -1.0696], [11.2913, 8.5281, -10.3456], [3.785, 11.3937, -8.4856], [5.6534, 13.4593, -6.5891], [5.6534, 6.4866, -4.7052], [5.6534, 13.4549, -2.8175], [-1.8844, 16.474, -0.8861], [5.6534, 3.5195, -10.3263], [5.6534, 16.3565, -8.467], [0.0341, 8.4632, -6.632], [7.5429, 11.3877, -4.7125], [0.0649, 8.3655, -2.8368], [0.0173, 1.4548, -0.9418], [7.5288, 8.504, -6.5917], [0.0307, 11.3085, -4.7597], [7.548, 8.5727, -2.8186], [-0.1114, 11.3997, -1.0696], [1.8996, 3.5156, -6.5768], [1.917, 16.3628, -4.7297], [1.8879, 3.5454, -2.8071], [1.9403, 16.3851, -0.9], [5.6535, 3.5179, -6.5262], [5.6534, 16.2601, -4.7207]]}}}}, "for reference, copper's vacancy, calculated alike": {"migration barrier, eV": {"r²SCAN": 0.81, "PBEsol": 0.82, "RPBE": 0.69}, "activation energy, with its formation, eV": {"r²SCAN": 1.96, "PBEsol": 2.07, "RPBE": 1.68}}, "doubts": ["Some of these results are doubtful; see the notes after them."], "notes_on_the_results": {"doubts": ["The potential's search left paths untried or unsettled that might be lower along b."]}, "run_times": ["r²SCAN relaxation of the crystal, and its stresses in each functional, in our DFT code (4 atoms): 122 s on 16 vCPUs (AMD EPYC).", "r²SCAN relaxation in our DFT code (96 atoms): 13 s on 16 vCPUs (AMD EPYC).", "r²SCAN single point, with a search for lower electronic states, in our DFT code (96 atoms): 146 s on 16 vCPUs (AMD EPYC).", "PBEsol single point, with a search for lower electronic states, in our DFT code (96 atoms): 56 s on 16 vCPUs (AMD EPYC).", "RPBE single point, with a search for lower electronic states, in our DFT code (96 atoms): 65 s on 16 vCPUs (AMD EPYC).", "r²SCAN vibrations in our DFT code, 7 runs (96 to 97 atoms): 12 to 230 s each on one H200.", "search for forms and paths on a learned potential (97 atoms): 3,669 s on 16 vCPUs (AMD EPYC).", "r²SCAN single points on proposed structures in our DFT code, 3 runs (97 atoms): 11 to 15 s each on one H200.", "r²SCAN relaxation in our DFT code, 4 runs (97 atoms): 9 to 17 s each on one H200.", "r²SCAN climbing-image elastic band in our DFT code, 6 runs (97 atoms): 18 to 39 s each on one H200.", "r²SCAN single point, with a search for lower electronic states, in our DFT code, 7 runs (97 atoms): 14 to 24 s each on one H200.", "PBEsol single point, with a search for lower electronic states, in our DFT code, 7 runs (97 atoms): 10 to 17 s each on one H200.", "RPBE single point, with a search for lower electronic states, in our DFT code, 7 runs (97 atoms): 14 to 17 s each on one H200.", "r²SCAN vibrations, for some of the atoms, in our DFT code, 4 runs (97 atoms): 2,900 to 4,016 s each on 16 vCPUs (Intel Xeon)."]}